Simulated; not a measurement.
{"series": "Re clusters on bare CoSi₂(111), ending in a Si–Co–Si trilayer", "what_changes": "the number of atoms", "about": "These values are gathered from the members' own records, and the series may have further members that aren't given here. A pair of members is compared in the methods that have both. The methods disagree on it if two put it in opposite orders, each by more than any stated margin, and it's otherwise too close to tell if one is within that margin. Signs are counted likewise. A percentage is null where the mean size is within the margin. Agreement between methods doesn't show that they're right.", "quantities": [{"quantity": "heaped less flat, for the whole cluster (positive if flat is lower), in eV", "methods_and_checks": ["Slab DFT in our DFT code, on the lowest flat and heaped clusters that a search with learned potentials and DFT found. Each semilocal method relaxed those, and any hybrid's or VASP's values are single points. A positive binding is a gain. One that breaks or much stretches a bond of the slab counts as reacted, and is used only where no other was found, or where most clusters react. A cluster is heaped if an atom sits on top of others, or stands over 1.2 Å above one and clearly further from the slab, so an upright one counts. Any other is called flat, and can be tilted, puckered or even three-dimensional. Either may be a saddle. This method missed our own marks against measurements. In r²SCAN+rVV10, dimers' binding on metals had a median error of 47% (0.09 eV; always guessing the measured median gives 34%), too strong in 6 of 14, with the right sign in 10 of 11 changes over 0.1 eV. Lone atoms' binding, nearly all on metals, had a median error of 26% (0.53 eV; always guessing the measured median gives 15%), too strong in 21 of 26, with the right sign in 48 of 62 changes over 0.1 eV. Whether the flat cluster of six is the lower gave the observed wetting in 50 of 59 pairs, and wrongly said 'wets' in 9 and 'does not wet' in 0, while guessing that metals alone are wetted gets 50. No nitride, silica or passivated face was among these. The search can miss a form's lowest cluster, and the slab, its mesh or a sheet's cell can be too small. A search of twice the effort from another seed, on 25 random pairs whose surface mostly stays intact, ended over 0.1 eV lower for 8 of 129 structures and as much higher for 1 (by at most 1.2 eV, or 11% of that one's binding against free atoms). It found 6 forms that the first hadn't, and missed 3. With a denser mesh (and a metal one layer thicker) or a wider sheet, the binding per atom of 12 clusters of four against free atoms moved by at most 0.09 eV (2%). Heaped less flat moved by at most 0.11 eV (10% of its mean size), but for one case whose new search missed the lowest heap, by 2.0 eV."], "members": [{"member": "2 atoms", "note": "A reacted structure lies 3.0 eV lower in r²SCAN+rVV10. Its own record lists doubts.", "r²SCAN+rVV10": -0.08, "RPBE": -0.17}, {"member": "5 atoms", "note": "Its flat form's atoms differ in height by 1.2 Å, so that form isn't a level layer. A reacted structure lies 1.4 eV lower in r²SCAN+rVV10. Its own record lists doubts.", "r²SCAN+rVV10": 0.57}]}, {"quantity": "binding of the last atom, against a lone adatom, in eV", "methods_and_checks": ["Slab DFT in our DFT code, on the lowest flat and heaped clusters that a search with learned potentials and DFT found. Each semilocal method relaxed those, and any hybrid's or VASP's values are single points. A positive binding is a gain. One that breaks or much stretches a bond of the slab counts as reacted, and is used only where no other was found, or where most clusters react. A cluster is heaped if an atom sits on top of others, or stands over 1.2 Å above one and clearly further from the slab, so an upright one counts. Any other is called flat, and can be tilted, puckered or even three-dimensional. Either may be a saddle. This method missed our own marks against measurements. In r²SCAN+rVV10, dimers' binding on metals had a median error of 47% (0.09 eV; always guessing the measured median gives 34%), too strong in 6 of 14, with the right sign in 10 of 11 changes over 0.1 eV. Lone atoms' binding, nearly all on metals, had a median error of 26% (0.53 eV; always guessing the measured median gives 15%), too strong in 21 of 26, with the right sign in 48 of 62 changes over 0.1 eV. Whether the flat cluster of six is the lower gave the observed wetting in 50 of 59 pairs, and wrongly said 'wets' in 9 and 'does not wet' in 0, while guessing that metals alone are wetted gets 50. No nitride, silica or passivated face was among these. The search can miss a form's lowest cluster, and the slab, its mesh or a sheet's cell can be too small. A search of twice the effort from another seed, on 25 random pairs whose surface mostly stays intact, ended over 0.1 eV lower for 8 of 129 structures and as much higher for 1 (by at most 1.2 eV, or 11% of that one's binding against free atoms). It found 6 forms that the first hadn't, and missed 3. With a denser mesh (and a metal one layer thicker) or a wider sheet, the binding per atom of 12 clusters of four against free atoms moved by at most 0.09 eV (2%). Heaped less flat moved by at most 0.11 eV (10% of its mean size), but for one case whose new search missed the lowest heap, by 2.0 eV."], "members": [{"member": "2 atoms", "note": "A reacted structure lies 3.0 eV lower in r²SCAN+rVV10. Its own record lists doubts.", "r²SCAN+rVV10": -3.8, "RPBE": -3.09}, {"member": "3 atoms", "note": "A reacted structure lies 2.5 eV lower in r²SCAN+rVV10. Its own record lists doubts.", "r²SCAN+rVV10": 0.48, "RPBE": 0.33}], "agreement": {"margin": 0.05, "RPBE against r²SCAN+rVV10": {"on_each_member's_sign": {"agree": 2, "disagree": 0}, "on_each_pair's_order": {"agree": 1, "disagree": 0}, "mean_difference": 0.28, "mean_absolute_difference_as_percent_of_the_mean_size": 20.1, "mean_absolute_difference_in_changes_between_members_as_percent_of_their_mean_size": 20.1}}}, {"quantity": "energy per atom over the bulk metal, in eV", "methods_and_checks": ["Slab DFT in our DFT code, on the lowest flat and heaped clusters that a search with learned potentials and DFT found. Each semilocal method relaxed those, and any hybrid's or VASP's values are single points. A positive binding is a gain. One that breaks or much stretches a bond of the slab counts as reacted, and is used only where no other was found, or where most clusters react. A cluster is heaped if an atom sits on top of others, or stands over 1.2 Å above one and clearly further from the slab, so an upright one counts. Any other is called flat, and can be tilted, puckered or even three-dimensional. Either may be a saddle. This method missed our own marks against measurements. In r²SCAN+rVV10, dimers' binding on metals had a median error of 47% (0.09 eV; always guessing the measured median gives 34%), too strong in 6 of 14, with the right sign in 10 of 11 changes over 0.1 eV. Lone atoms' binding, nearly all on metals, had a median error of 26% (0.53 eV; always guessing the measured median gives 15%), too strong in 21 of 26, with the right sign in 48 of 62 changes over 0.1 eV. Whether the flat cluster of six is the lower gave the observed wetting in 50 of 59 pairs, and wrongly said 'wets' in 9 and 'does not wet' in 0, while guessing that metals alone are wetted gets 50. No nitride, silica or passivated face was among these. The search can miss a form's lowest cluster, and the slab, its mesh or a sheet's cell can be too small. A search of twice the effort from another seed, on 25 random pairs whose surface mostly stays intact, ended over 0.1 eV lower for 8 of 129 structures and as much higher for 1 (by at most 1.2 eV, or 11% of that one's binding against free atoms). It found 6 forms that the first hadn't, and missed 3. With a denser mesh (and a metal one layer thicker) or a wider sheet, the binding per atom of 12 clusters of four against free atoms moved by at most 0.09 eV (2%). Heaped less flat moved by at most 0.11 eV (10% of its mean size), but for one case whose new search missed the lowest heap, by 2.0 eV."], "members": [{"member": "2 atoms", "note": "A reacted structure lies 3.0 eV lower in r²SCAN+rVV10. Its own record lists doubts.", "r²SCAN+rVV10": 2.38, "RPBE": 2.19}, {"member": "3 atoms", "note": "A reacted structure lies 2.5 eV lower in r²SCAN+rVV10. Its own record lists doubts.", "r²SCAN+rVV10": 1.59, "RPBE": 1.56}, {"member": "5 atoms", "note": "Its flat form's atoms differ in height by 1.2 Å, so that form isn't a level layer. A reacted structure lies 1.4 eV lower in r²SCAN+rVV10. Its own record lists doubts.", "r²SCAN+rVV10": 1.34}], "agreement": {"margin": 0.04, "RPBE against r²SCAN+rVV10": {"on_each_member's_sign": {"agree": 2, "disagree": 0}, "on_each_pair's_order": {"agree": 1, "disagree": 0}, "mean_difference": -0.11, "mean_absolute_difference_as_percent_of_the_mean_size": 5.5, "mean_absolute_difference_in_changes_between_members_as_percent_of_their_mean_size": 20.3}}}]}